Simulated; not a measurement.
{"material": "Cmcm Ta₃N₅(110) on Cmc2₁ Bi₂GeO₅(100)", "family": "junctions of semiconductors and insulators", "design": {"substrate": "Bi2GeO5", "film": "Ta3N5", "fit": 1}, "method": "One abrupt interface between two stoichiometric slabs in vacuum, at 0 K, with the film strained to the substrate. Indices are on the axes of each space group's standard setting. Each crystal was relaxed beforehand in r²SCAN+rVV10 in VASP. The learned potential PET-MAD ranked its faces and endings, and with D3 chose the arrangement, and but for magnetic metals and some other magnets set the film's thinning and inner displacements and each slab's far face, which DFT holds as they are. r²SCAN+rVV10 in our DFT code (PAW, 480 eV, dipole correction) relaxed up to 6 Å on each side of the interface, and the same atoms of each slab alone, for up to three pairs of endings. The values are those of the pair with the highest work of separation less the cost of its two cuts, which is the potential's less what the bare slabs gain in DFT. Band edges are those of the unstrained bulk crystals in HSE06, plus any spin–orbit shift, lined up by the atoms' potentials in each slab's middle, and followed to the interface along any field there. The spin–orbit shifts of Bi₂GeO₅ are HSE06's own, on that build. They're how far the whole zone's edges move, against the mean potential, when the coupling is turned on. The spin–orbit shifts of Ta₃N₅ are from r²SCAN in VASP.", "check_against_measurements": {"summary": "The valence offsets were compared with published measurements on 103 pairs, whatever face was measured, and the conduction offsets on 40, many of them derived from measured gaps. They were 0.91 and 0.93 eV off (root mean square). Half of the valence offsets were within 0.38 eV, but 19 missed by over 1 eV, and the worst by 3.9 eV. Sorted afterwards, those with a face that is said to be made neutral by a partly filled plane, or with a warning of a field, did no better than predicting no change, and those with a gap of over 6 eV were about 1.2 eV off. The work and the dipole are unchecked. About a fifth of the library was added after this comparison: most of its magnets, ordered alloys and semimetals, every crystal of over 24 atoms, and those with Pr, Nd or a noble gas.", "properties": {"valence offset": {"bar": "missed, with a mean error in a change of 0.92 eV, against a bar of 0.35 and 1.76 for predicting no change", "least_change_taken_as_resolved": "0.95 eV"}, "conduction offset": {"bar": "missed, with a mean error in a change of 0.70 eV, against a bar of 0.35 and 1.42 for predicting no change", "least_change_taken_as_resolved": "0.95 eV"}}}, "known_limit": "Our DFT code often warns that a k-mesh, which is shifted off Γ, lacks the crystal's symmetry. For 107 bulk crystals with that warning, the HSE06 gaps were within 0.1 eV of VASP's. Its effect on the slabs is untested.", "warnings": ["Nothing tests how far the two crystals would react in time, or whether this interface could be grown. Other faces, endings or oxygen contents can give very different values."], "caution": "Some of these results are doubtful; see the notes after them.", "substrate": {"formula": "Bi2GeO5", "space_group": "Cmc2_1", "lattice_lengths_A": [15.671, 5.484, 5.356], "face": "(100)", "cells_in_the_ending": 1, "outer_planes_before_relaxing": "O₂, Bi₂ at 1.3 Å, O₂ at 2.4 Å (the cut goes through a plane of O₄, and leaves it partly filled, with O₂)", "on_the_relaxed_bare_face": "each element's outermost atom lies at a depth of 0.0 Å for O, 0.9 Å for Bi and 3.5 Å for Ge", "hse06_gap_eV": 3.43, "r2scan_rvv10_gap_without_spin_orbit_coupling_eV": 2.92, "spin_orbit_coupling_included": true, "bare_ionisation_energy_eV": 8.16, "bare_electron_affinity_eV": 4.73}, "film": {"formula": "Ta3N5", "space_group": "Cmcm", "lattice_lengths_A": [3.874, 10.24, 10.272], "face": "(110)", "cells_in_the_ending": 1, "outer_planes_before_relaxing": "N₃, Ta₃ at 0.6 Å, N₂ at 0.9 Å, N₂ at 1.3 Å", "on_the_relaxed_bare_face": "each element's outermost atom lies at a depth of 0.0 Å for N and 0.5 Å for Ta", "note": "The lattice lengths are the unstrained crystal's, and the bare levels the strained film's.", "hse06_gap_eV": 2.23, "r2scan_rvv10_gap_without_spin_orbit_coupling_eV": 1.58, "spin_orbit_coupling_included": true, "bare_ionisation_energy_eV": 6.21, "bare_electron_affinity_eV": 3.99}, "fit": "1 cell of Ta₃N₅(110) on 2 of Bi₂GeO₅(100), with [1-10] along [010], in 58.7 Å² and 208 atoms; the film is strained by +4.3% and +0.2% in the plane and −1.6% along its normal", "values": {"valence_offset_eV": 1.57, "conduction_offset_eV": 0.37, "work_of_separation_J_per_m2": 1.78, "shortest_distance_across_A": 2.03, "interface_dipole_eV": -0.37, "alignment": "staggered (type II), with the lower conduction edge in Bi₂GeO₅ and the higher valence edge in Ta₃N₅"}, "standard_errors": {}, "definitions": {"valence_offset_eV": "The film's valence edge less the substrate's.", "conduction_offset_eV": "The film's conduction edge less the substrate's.", "work_of_separation_J_per_m2": "The energy to part the interface into two relaxed slabs, with the film still strained.", "shortest_distance_across_A": "The shortest distance between an atom of the substrate and one of the film.", "interface_dipole_eV": "How far joining raises the film's levels against the substrate's, from where a common vacuum level puts them."}, "search": ["the learned potential PET-MAD, with D3's dispersion, relaxed 32 placings, and has a work of separation of 1.81 J/m² for this one", "Bi₂GeO₅ ends, before relaxing and in one cell of its face, in O₂, Bi₂ at 1.3 Å, O₂ at 2.4 Å (the cut goes through a plane of O₄, and leaves it partly filled, with O₂)", "Ta₃N₅ ends, before relaxing and in one cell of its face, in N₃, Ta₃ at 0.6 Å, N₂ at 0.9 Å, N₂ at 1.3 Å"], "other_endings": [], "bonding": "shortest distance across 2.03 Å (Ta–O, the film's atom first); contacts within 1.17 times their covalent radii and 0.7 Å of both atoms' shortest: Ta–O 5.1 per nm² at 2.03–2.08 Å, N–Bi 1.7 per nm² at 2.23 Å", "structure": {"cell_A": [[0.0, 5.484, 0.0], [-10.712, 0.0, 0.0], [0.0, 0.0, 61.44]], "symbols": "O O Bi Bi O O Ge Ge O O O O Bi Bi O O O O Bi Bi O O Ge Ge O O O O Bi Bi O O O O Bi Bi O O Ge Ge O O O O Bi Bi O O O O Bi Bi O O Ge Ge O O O O Bi Bi O O O O Bi Bi O O Ge Ge O O O O Bi Bi O O O O Bi Bi O O Ge Ge O O O O Bi Bi O O N N N Ta Ta Ta N N N N Ta Ta Ta N N N N N N Ta Ta Ta N N N N Ta Ta Ta N N N N N N Ta Ta Ta N N N N Ta Ta Ta N N N N N N Ta Ta Ta N N N N Ta Ta Ta N N N N N N Ta Ta Ta N N N N Ta Ta Ta N N N N N N Ta Ta Ta N N N N Ta Ta Ta N N N N N N Ta Ta Ta N N N N Ta Ta Ta N N N", "substrate_atoms": 96, "positions_from_the_learned_potential_A": [[-3.55, 4.87, 6.78], [-0.87, 0.64, 6.78], [-5.39, 4.47, 7.67], [-2.71, 1.03, 7.67], [-1.94, 5.01, 9.16], [-4.62, 0.48, 9.16], [-5.13, 1.7, 10.28], [-2.45, 3.8, 10.28], [-1.41, 2.35, 9.99], [-4.09, 3.14, 9.99], [-4.99, 1.16, 11.93], [-2.32, 4.34, 11.92], [-2.66, 1.23, 12.92], [-5.34, 4.26, 12.92], [-1.22, 0.05, 14.19], [-3.9, 5.43, 14.19], [-3.9, 2.69, 14.22], [-1.22, 2.79, 14.22], [-5.34, 1.52, 15.49], [-2.66, 3.97, 15.49], [-2.23, 1.81, 16.61], [-4.9, 3.68, 16.61], [-5.19, 4.46, 18.13], [-2.51, 1.03, 18.13], [-1.55, 4.99, 18.13], [-4.22, 0.49, 18.13], [-4.9, 3.68, 19.65], [-2.23, 1.81, 19.65], [-2.66, 3.97, 20.76], [-5.34, 1.52, 20.76], [-1.22, 2.79, 22.03], [-3.9, 2.69, 22.03], [-3.9, 5.43, 22.06], [-1.22, 0.05, 22.06], [-5.34, 4.26, 23.33], [-2.66, 1.23, 23.33], [-2.29, 4.26, 24.35], [-4.87, 1.07, 24.35], [-5.17, 1.74, 25.91], [-2.46, 3.72, 25.98], [-1.49, 2.26, 26.34], [-4.14, 3.17, 26.21], [-5.15, 0.65, 27.25], [-1.89, 4.95, 27.08], [-3.15, 0.47, 28.63], [-5.16, 3.24, 29.82], [-1.25, 0.12, 29.71], [-3.38, 3.97, 29.17], [-8.9, 4.87, 6.78], [-6.22, 0.64, 6.78], [-0.03, 4.47, 7.67], [-8.06, 1.03, 7.67], [-7.3, 5.01, 9.16], [-9.98, 0.48, 9.16], [-10.49, 1.7, 10.28], [-7.81, 3.8, 10.28], [-6.77, 2.35, 9.99], [-9.44, 3.14, 9.99], [-10.35, 1.16, 11.93], [-7.67, 4.34, 11.92], [-8.02, 1.23, 12.92], [-10.7, 4.26, 12.92], [-6.57, 0.05, 14.19], [-9.25, 5.43, 14.19], [-9.25, 2.69, 14.22], [-6.57, 2.79, 14.22], [-10.7, 1.52, 15.49], [-8.02, 3.97, 15.49], [-7.58, 1.81, 16.61], [-10.26, 3.68, 16.61], [-10.55, 4.46, 18.13], [-7.87, 1.03, 18.13], [-6.9, 4.99, 18.13], [-9.58, 0.49, 18.13], [-10.26, 3.68, 19.65], [-7.58, 1.81, 19.65], [-8.02, 3.97, 20.76], [-10.7, 1.52, 20.76], [-6.57, 2.79, 22.03], [-9.25, 2.69, 22.03], [-9.25, 5.43, 22.06], [-6.57, 0.05, 22.06], [-10.7, 4.26, 23.33], [-8.02, 1.23, 23.33], [-7.55, 4.64, 24.58], [-10.38, 1.01, 24.44], [-10.54, 1.71, 26.01], [-7.87, 3.73, 26.01], [-6.9, 2.25, 25.92], [-9.59, 3.23, 26.02], [-9.91, 0.81, 27.36], [-7.64, 4.32, 27.63], [-7.3, 0.78, 28.44], [-10.51, 4.61, 28.54], [-5.85, 5.34, 29.77], [-8.96, 0.08, 29.75], [-1.73, 4.55, 54.66], [-5.46, 4.54, 54.66], [-8.95, 5.22, 54.35], [-3.6, 5.38, 54.12], [-6.95, 0.36, 53.98], [-0.25, 0.36, 53.98], [-2.23, 1.43, 53.81], [-4.96, 1.43, 53.81], [-10.39, 2.33, 53.52], [-7.51, 2.32, 53.51], [-5.65, 3.08, 53.23], [-1.54, 3.09, 53.23], [-8.95, 3.63, 52.98], [-3.6, 4.17, 52.68], [-0.13, 4.84, 52.44], [-7.06, 4.84, 52.43], [-1.73, 2.97, 51.13], [-5.46, 2.97, 51.13], [-8.96, 3.61, 50.9], [-3.6, 4.0, 50.67], [-6.88, 4.59, 50.46], [-0.3, 4.59, 50.46], [-2.17, 5.42, 50.12], [-5.02, 5.42, 50.12], [-10.37, 0.85, 49.85], [-7.52, 0.85, 49.84], [-5.65, 1.68, 49.55], [-1.55, 1.69, 49.55], [-8.96, 2.28, 49.33], [-3.6, 2.65, 49.19], [-0.11, 3.33, 48.94], [-7.09, 3.33, 48.94], [-1.73, 1.59, 47.55], [-5.46, 1.58, 47.55], [-8.95, 2.26, 47.29], [-3.6, 2.63, 47.15], [-6.9, 3.23, 46.94], [-0.29, 3.23, 46.93], [-2.17, 4.06, 46.63], [-5.02, 4.06, 46.64], [-10.37, 4.96, 46.29], [-7.52, 4.96, 46.28], [-5.65, 0.31, 45.99], [-1.55, 0.32, 45.99], [-8.96, 0.91, 45.77], [-3.6, 1.28, 45.63], [-0.11, 1.95, 45.37], [-7.09, 1.95, 45.38], [-1.73, 0.22, 43.98], [-5.46, 0.21, 43.99], [-8.95, 0.89, 43.73], [-3.6, 1.26, 43.59], [-6.9, 1.86, 43.37], [-0.29, 1.85, 43.37], [-2.17, 2.69, 43.07], [-5.02, 2.69, 43.08], [-10.37, 3.59, 42.73], [-7.52, 3.59, 42.72], [-5.65, 4.42, 42.42], [-1.55, 4.43, 42.43], [-8.96, 5.02, 42.21], [-3.6, 5.39, 42.06], [-0.11, 0.58, 41.81], [-7.09, 0.58, 41.81], [-1.73, 4.33, 40.42], [-5.46, 4.32, 40.42], [-8.95, 5.0, 40.17], [-3.6, 5.37, 40.03], [-6.9, 0.48, 39.81], [-0.29, 0.48, 39.8], [-2.17, 1.32, 39.51], [-5.02, 1.31, 39.51], [-10.37, 2.22, 39.16], [-7.52, 2.21, 39.15], [-5.65, 3.05, 38.86], [-1.55, 3.05, 38.86], [-8.96, 3.64, 38.64], [-3.6, 4.01, 38.5], [-0.11, 4.69, 38.24], [-7.09, 4.69, 38.25], [-1.73, 2.96, 36.86], [-5.46, 2.95, 36.86], [-8.95, 3.63, 36.6], [-3.6, 4.0, 36.46], [-6.9, 4.59, 36.24], [-0.29, 4.59, 36.24], [-2.17, 5.42, 35.96], [-5.02, 5.42, 35.95], [-10.38, 0.84, 35.62], [-7.52, 0.84, 35.63], [-5.6, 1.69, 35.3], [-1.57, 1.69, 35.3], [-8.96, 2.24, 35.14], [-3.62, 2.62, 34.92], [-0.14, 3.29, 34.71], [-7.04, 3.28, 34.72], [-1.76, 1.58, 33.3], [-5.48, 1.54, 33.27], [-8.93, 2.26, 33.13], [-3.57, 2.57, 32.76], [-7.05, 3.09, 32.73], [-0.36, 3.24, 32.68], [-2.2, 4.08, 32.34], [-5.08, 3.88, 31.96], [-10.42, 4.99, 32.15], [-7.57, 4.93, 32.32], [-5.95, 0.31, 31.79], [-1.58, 0.39, 31.7], [-9.14, 0.91, 31.57], [-3.49, 1.26, 31.28], [-0.04, 1.97, 31.21], [-7.21, 1.81, 31.12]], "relaxed_positions_A": [[-3.55, 4.87, 6.78], [-0.87, 0.64, 6.78], [-5.39, 4.47, 7.67], [-2.71, 1.03, 7.67], [-1.94, 5.01, 9.16], [-4.62, 0.48, 9.16], [-5.13, 1.7, 10.28], [-2.45, 3.8, 10.28], [-1.41, 2.35, 9.99], [-4.09, 3.14, 9.99], [-4.99, 1.16, 11.93], [-2.32, 4.34, 11.92], [-2.66, 1.23, 12.92], [-5.34, 4.26, 12.92], [-1.22, 0.05, 14.19], [-3.9, 5.43, 14.19], [-3.9, 2.69, 14.22], [-1.22, 2.79, 14.22], [-5.34, 1.52, 15.49], [-2.66, 3.97, 15.49], [-2.23, 1.81, 16.61], [-4.9, 3.68, 16.61], [-5.19, 4.46, 18.13], [-2.51, 1.03, 18.13], [-1.55, 4.99, 18.13], [-4.22, 0.49, 18.13], [-4.9, 3.68, 19.65], [-2.23, 1.81, 19.65], [-2.66, 3.97, 20.76], [-5.34, 1.52, 20.76], [-1.22, 2.79, 22.03], [-3.9, 2.69, 22.03], [-3.9, 5.43, 22.06], [-1.22, 0.05, 22.06], [-5.34, 4.26, 23.33], [-2.66, 1.23, 23.33], [-2.32, 4.27, 24.31], [-4.89, 1.07, 24.32], [-5.18, 1.74, 25.89], [-2.47, 3.72, 25.95], [-1.5, 2.26, 26.27], [-4.16, 3.18, 26.17], [-5.16, 0.65, 27.22], [-1.89, 4.96, 27.04], [-3.16, 0.48, 28.58], [-5.14, 3.25, 29.81], [-1.26, 0.14, 29.69], [-3.37, 4.0, 29.11], [-8.9, 4.87, 6.78], [-6.22, 0.64, 6.78], [-0.03, 4.47, 7.67], [-8.06, 1.03, 7.67], [-7.3, 5.01, 9.16], [-9.98, 0.48, 9.16], [-10.49, 1.7, 10.28], [-7.81, 3.8, 10.28], [-6.77, 2.35, 9.99], [-9.44, 3.14, 9.99], [-10.35, 1.16, 11.93], [-7.67, 4.34, 11.92], [-8.02, 1.23, 12.92], [-10.7, 4.26, 12.92], [-6.57, 0.05, 14.19], [-9.25, 5.43, 14.19], [-9.25, 2.69, 14.22], [-6.57, 2.79, 14.22], [-10.7, 1.52, 15.49], [-8.02, 3.97, 15.49], [-7.58, 1.81, 16.61], [-10.26, 3.68, 16.61], [-10.55, 4.46, 18.13], [-7.87, 1.03, 18.13], [-6.9, 4.99, 18.13], [-9.58, 0.49, 18.13], [-10.26, 3.68, 19.65], [-7.58, 1.81, 19.65], [-8.02, 3.97, 20.76], [-10.7, 1.52, 20.76], [-6.57, 2.79, 22.03], [-9.25, 2.69, 22.03], [-9.25, 5.43, 22.06], [-6.57, 0.05, 22.06], [-10.7, 4.26, 23.33], [-8.02, 1.23, 23.33], [-7.57, 4.64, 24.56], [-10.38, 1.01, 24.4], [-10.55, 1.7, 25.97], [-7.88, 3.74, 26.0], [-6.9, 2.26, 25.88], [-9.6, 3.23, 25.97], [-9.93, 0.8, 27.32], [-7.67, 4.32, 27.62], [-7.32, 0.78, 28.45], [-10.52, 4.62, 28.53], [-5.86, 5.33, 29.75], [-8.98, 0.1, 29.74], [-1.73, 4.53, 54.65], [-5.47, 4.52, 54.65], [-8.96, 5.2, 54.33], [-3.6, 5.35, 54.11], [-6.95, 0.34, 53.97], [-0.26, 0.34, 53.97], [-2.23, 1.41, 53.79], [-4.96, 1.41, 53.79], [-10.39, 2.31, 53.51], [-7.52, 2.3, 53.5], [-5.65, 3.06, 53.21], [-1.55, 3.07, 53.21], [-8.96, 3.61, 52.97], [-3.6, 4.14, 52.66], [-0.14, 4.82, 52.42], [-7.07, 4.81, 52.42], [-1.73, 2.95, 51.12], [-5.47, 2.94, 51.12], [-8.96, 3.58, 50.88], [-3.6, 3.98, 50.65], [-6.89, 4.57, 50.44], [-0.31, 4.57, 50.44], [-2.17, 5.4, 50.1], [-5.02, 5.4, 50.1], [-10.38, 0.83, 49.84], [-7.53, 0.83, 49.83], [-5.65, 1.66, 49.54], [-1.55, 1.67, 49.54], [-8.96, 2.26, 49.32], [-3.6, 2.63, 49.18], [-0.11, 3.3, 48.92], [-7.09, 3.3, 48.92], [-1.73, 1.57, 47.53], [-5.46, 1.56, 47.53], [-8.96, 2.24, 47.28], [-3.6, 2.61, 47.14], [-6.91, 3.21, 46.92], [-0.3, 3.2, 46.91], [-2.18, 4.04, 46.62], [-5.03, 4.04, 46.63], [-10.38, 4.94, 46.28], [-7.53, 4.94, 46.27], [-5.65, 0.29, 45.97], [-1.55, 0.29, 45.98], [-8.96, 0.88, 45.75], [-3.6, 1.25, 45.61], [-0.11, 1.93, 45.36], [-7.09, 1.93, 45.36], [-1.73, 0.2, 43.97], [-5.46, 0.19, 43.97], [-8.96, 0.87, 43.72], [-3.6, 1.24, 43.58], [-6.91, 1.83, 43.36], [-0.3, 1.83, 43.35], [-2.18, 2.67, 43.05], [-5.03, 2.66, 43.06], [-10.38, 3.57, 42.71], [-7.53, 3.56, 42.7], [-5.65, 4.4, 42.41], [-1.55, 4.4, 42.41], [-8.96, 4.99, 42.19], [-3.6, 5.36, 42.05], [-0.11, 0.56, 41.79], [-7.09, 0.56, 41.8], [-1.73, 4.31, 40.41], [-5.46, 4.3, 40.41], [-8.96, 4.98, 40.15], [-3.6, 5.35, 40.01], [-6.91, 0.46, 39.79], [-0.3, 0.46, 39.79], [-2.18, 1.29, 39.49], [-5.03, 1.29, 39.5], [-10.38, 2.2, 39.15], [-7.53, 2.19, 39.14], [-5.65, 3.02, 38.84], [-1.55, 3.03, 38.85], [-8.96, 3.62, 38.63], [-3.6, 3.99, 38.49], [-0.11, 4.67, 38.23], [-7.09, 4.67, 38.23], [-1.73, 2.93, 36.84], [-5.46, 2.92, 36.84], [-8.96, 3.6, 36.59], [-3.6, 3.98, 36.45], [-6.91, 4.57, 36.23], [-0.3, 4.57, 36.22], [-2.17, 5.4, 35.93], [-5.03, 5.39, 35.92], [-10.4, 0.83, 35.6], [-7.53, 0.82, 35.61], [-5.62, 1.66, 35.29], [-1.57, 1.66, 35.29], [-8.97, 2.2, 35.12], [-3.63, 2.62, 34.9], [-0.13, 3.29, 34.69], [-7.03, 3.26, 34.7], [-1.76, 1.57, 33.29], [-5.48, 1.54, 33.24], [-8.91, 2.24, 33.12], [-3.58, 2.58, 32.78], [-7.06, 3.09, 32.71], [-0.39, 3.27, 32.67], [-2.23, 4.09, 32.32], [-5.09, 3.89, 31.94], [-10.43, 5.0, 32.14], [-7.59, 4.92, 32.32], [-5.98, 0.31, 31.77], [-1.64, 0.41, 31.67], [-9.18, 0.93, 31.57], [-3.49, 1.3, 31.25], [-0.06, 2.0, 31.18], [-7.21, 1.81, 31.08]], "largest_force_eV_per_A": 0.031}, "notes_on_the_results": {"warnings": ["Bi₂GeO₅'s bare levels, and so the dipole, are those of its partly filled plane, and may be far from a real surface's. So may the line-up, where the crystals hardly bond.", "The joined cell has rearranged, moving an atom of O in Bi₂GeO₅ by 1.7 Å, and another search could end elsewhere.", "The comparison with measurements had no search of the whole zone, and took every spin–orbit shift from r²SCAN, so it doesn't test how the edges of Bi₂GeO₅ are found here."]}, "run_times": ["structure search with the learned potential PET-MAD and D3 (208 atoms): 927 s on 16 vCPUs (AMD EPYC).", "r²SCAN+rVV10 potentials and edges of a bulk crystal in our DFT code, 2 runs (16 atoms): 6 to 19 s each on 16 vCPUs (AMD EPYC).", "HSE06 band edges of a bulk crystal in our DFT code, 2 runs (16 atoms): 13 to 34 s each on 16 vCPUs (AMD EPYC, Intel Xeon).", "r²SCAN+rVV10 relaxation of a slab in our DFT code, 3 runs (96 to 208 atoms): 125 to 892 s each on 16 vCPUs (AMD EPYC, Intel Xeon).", "r²SCAN+rVV10 single point of a slab in our DFT code, 3 runs (96 to 208 atoms): 56 to 271 s each on 16 vCPUs (AMD EPYC, Intel Xeon).", "HSE06 band edges of Bi₂GeO₅, at listed points and over the zone, in our DFT code (16 atoms): 24 s on 16 vCPUs (Intel Xeon).", "HSE06 band edges of Bi₂GeO₅ over the zone, without and with spin–orbit coupling, each started from r²SCAN, in our DFT code (16 atoms): 368 s on 16 vCPUs (Intel Xeon).", "HSE06 band edges of Ta₃N₅, at listed points and over the zone, in our DFT code (16 atoms): 20 s on 16 vCPUs (AMD EPYC)."]}